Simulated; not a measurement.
{"property": "the binding of an adsorbed atom to a step, and its effect on the step's energy", "crystal": "fcc Al", "terrace": "(111)", "step": "the B step (close-packed, with a triangular microfacet)", "guest": "C", "series": ["Adsorbed atoms at the B step (close-packed, with a triangular microfacet) on Al(111), by the guest", "C adsorbed at steps, by the surface and its step"], "method": "Plane-wave PAW DFT in VASP 6.6.1, in r²SCAN+rVV10, PBEsol and RPBE, with the datasets C and Al (made for PBE), a cutoff of 400 eV and 0.3 eV of first-order Methfessel–Paxton smearing, from which the energies are extrapolated to none. In rVV10, b is 11.95. PBEsol relaxed the atoms, keeping their symmetry, until no force passed 0.017 eV/Å, with rough real-space projectors and 8 k-points in the whole zone. Each method's energy is a single point on that structure, stretched to the method's own bulk lattice, on 48 k-points in PBEsol and as dense a mesh in the others. The runs have no spin. There is no spin–orbit, zero-point or thermal term. No reconstruction was tried, though some real faces and edges have one. The slab is a (332) vicinal face of 81 atoms, about 5 layers thick with its lowest 39 atoms held, whose terraces are 13.1 Å wide. It has one guest in each 8.5 Å along the steps. The k-mesh is about 1.7 times as dense each way as our usual one. All sites share that cell and k-mesh, and the single points have a dipole correction. RPBE's lattice gives it another mesh, of 42 points, so part of its difference from PBEsol may come from that.", "definitions": "The guest was relaxed from 4 hollow, bridge and top sites in the terrace's middle, and from 7 at the step: the hollows beside its edge or its foot, which is the lower terrace's first bare row, and the edge's bridges and tops. Of those starts, 7 were stopped after at most 15 steps, while still moving and over 0.5 eV above the lowest at the same place. Starts that ended alike are listed once, and one that slid to a repeat of a terrace's site nearer to a step is left out, though it can lie lower. Up to three sites at each place, within 0.15 eV of its lowest, then had each method's single point. No vibrations were calculated, so some sites may be saddles. Sites under the surface, at kinks or in place of a host's atom weren't tried, and may lie lower. The binding is the lowest energy in the terrace's middle less the lowest at the step, so a positive one means that the guest gathers at steps. The ratio of occupancies is the Boltzmann factor of that alone, for dilute guests in equilibrium. The change in the step's energy is for moving one guest from the terraces to each 8.5 Å of step. Distances are PBEsol's, with the edge and the terrace's plane taken at the unrelaxed sites, and neighbours' coordinates are along the step, across it towards the lower terrace, and up from the terrace. A change in the work function is from the clean slab's, is converged only to about 0.04 eV, and is left out where a run's density hadn't settled enough for that.", "known_errors": "This method missed our check against 30 observations of whether a guest gathers at steps, which asked it to beat always guessing steps. The sign of r²SCAN+rVV10's binding was right in 27 of the 29 that it was run on, and PBEsol's and RPBE's in 28 of 30, exactly as many as by that guess. Every wrong sign was that of a binding within about 0.06 eV of zero, and r²SCAN+rVV10's for Fe in Pt compared unlike magnetic states. The test is weak: only two of the observed guests stay on terraces, several were seen as rows and not as single atoms, and it doesn't test the binding's size. Those counts are for our usual k-mesh. On a denser one, r²SCAN+rVV10's binding of S on Cu(100) goes from just under zero to 0.02 eV, which makes that sign wrong too. The cell's size is the largest numerical error that we found. In PBEsol tests of guests on Cu, Mo and Ru, terraces about 1.5 times as wide moved the binding by 0.01 to 0.12 eV, which is 5 to 40% of those over 0.1 eV. From five to seven layers, that of Cu in Mo ranged from 0.30 to 0.35 eV. From five to eight, that of In in Cu fell from 0.13 to 0.09 eV, though on a denser k-mesh only from 0.11 to 0.10. Denser meshes moved four guests' bindings by at most 0.02 eV (17%), but that of S on a thinner slab of Cu(100) from 0.03 to 0.06 eV. For 40 guests on Cu and Ag that we chose for their sensitivity to the mesh, one 1.4 times as dense each way as our usual one moved the bindings by a median of 0.03 eV and by at most 0.05 eV, and those over 0.1 eV by 4 to 30%. On Al, a mesh 1.7 times as dense each way as our usual one moved them by up to 0.05 eV, which took that of Ag from 0.25 to 0.20 eV (20%). Relaxing in each method moved those of In and O on Cu, which have no spin, by under 0.01 eV (5%). In r²SCAN+rVV10 it lowered that of Mo in Cu, whose moment differs between methods, by 0.03 eV (19%). Randomly moved starts found no lower site in four cases.", "binding_to_the_step_eV": {"r²SCAN+rVV10": 0.3, "PBEsol": 0.21, "RPBE": 0.2}, "agreement": "The methods agree on its sign, and their range is 38% of their mean.", "lowest_at_the_step": {"r²SCAN+rVV10": "site 4", "PBEsol": "site 4", "RPBE": "site 4"}, "check_of_the_k_mesh": "On the relaxations' mesh, which is about 2.6 times as coarse each way, PBEsol's binding changes by +115 meV (55%), and its energies relative to the terrace by up to 115 meV.", "log10_of_the_ratio_of_the_best_step_site's_occupancy_to_the_best_terrace_site's": {"25 °C": {"r²SCAN+rVV10": 5.0, "PBEsol": 3.6, "RPBE": 3.5}, "200 °C": {"r²SCAN+rVV10": 3.1, "PBEsol": 2.2, "RPBE": 2.2}, "400 °C": {"r²SCAN+rVV10": 2.2, "PBEsol": 1.6, "RPBE": 1.5}}, "change_in_the_step's_energy_at_this_coverage_meV_per_ang": {"r²SCAN+rVV10": -35, "PBEsol": -25, "RPBE": -24}, "clean_step_energy_from_thicker_slabs_meV_per_ang": {"r²SCAN+rVV10": 96, "PBEsol": 90, "RPBE": 73}, "sites": [{"site": 1, "place": "on the terrace", "nearest_atoms": "3 Al of the terrace at 1.92 Å and 1 Al beneath the surface at 2.08 Å", "above_the_terrace's_plane_ang": 0.03, "energy_relative_to_the_lowest_on_the_terrace_eV": {"r²SCAN+rVV10": 0.0, "PBEsol": 0.0, "RPBE": 0.0}, "change_in_the_work_function_eV": {"PBEsol": -0.04}, "neighbours_from_the_guest_ang": ["Al 0.00 1.92 0.07", "Al -1.64 -1.00 0.04", "Al 1.64 -1.00 0.04", "Al 0.00 0.01 -2.08"]}, {"site": 2, "place": "on the terrace", "nearest_atoms": "4 Al of the terrace at 1.89 to 2.15 Å", "above_the_terrace's_plane_ang": 0.57, "energy_above_this_place's_lowest_in_the_relaxations_eV": {"PBEsol": 0.56}}, {"site": 3, "place": "on the terrace, in an fcc hollow", "nearest_atoms": "3 Al of the terrace at 1.91 to 1.92 Å", "above_the_terrace's_plane_ang": 0.88, "energy_above_this_place's_lowest_in_the_relaxations_eV": {"PBEsol": 0.57}}, {"site": 4, "place": "at the step", "nearest_atoms": "1 Al of the terrace at 1.97 Å, 1 Al of the edge at 1.98 Å and 2 Al of the foot at 1.98 Å", "beyond_the_edge_ang": 1.49, "above_the_edge_ang": -1.36, "energy_relative_to_the_lowest_on_the_terrace_eV": {"r²SCAN+rVV10": -0.3, "PBEsol": -0.21, "RPBE": -0.2}, "neighbours_from_the_guest_ang": ["Al 0.00 1.81 -0.78", "Al -1.58 -0.69 -0.98", "Al 1.58 -0.69 -0.98", "Al 0.00 -1.52 1.27"]}], "clean_slab_in_PBEsol": {"work_function_eV": 4.13, "atom_of_the_terrace": {"neighbours_within_3.4_ang": 9}, "atom_of_the_foot": {"neighbours_within_3.4_ang": 11}, "atom_of_the_edge": {"neighbours_within_3.4_ang": 7}}, "bulk_lattices_ang": {"r²SCAN+rVV10": {"a": 3.982}, "PBEsol": {"a": 4.017}, "RPBE": {"a": 4.06}}, "doubts": ["Some of these results are doubtful; see the notes after them."], "notes_on_the_results": {"doubts": ["The binding is unusually sensitive to the k-mesh."]}, "run_times": ["r²SCAN+rVV10 fit of a bulk lattice, in VASP (1 atoms): 104 s on 16 vCPUs (AMD EPYC).", "PBEsol fit of a bulk lattice, in VASP (1 atoms): 15 s on 16 vCPUs (AMD EPYC).", "RPBE fit of a bulk lattice, in VASP (1 atoms): 18 s on 16 vCPUs (AMD EPYC).", "PBEsol relaxation of a slab, in VASP (27 atoms): 126 s on 16 vCPUs (AMD EPYC).", "PBEsol relaxation of a slab, in VASP, which ended unfinished, 11 runs (82 atoms): 420 to 717 s each on 32 vCPUs (AMD EPYC).", "PBEsol single point of a slab, in VASP, 4 runs (81 to 82 atoms): 530 to 940 s each on 32 vCPUs (AMD EPYC, Intel Xeon).", "PBEsol relaxation of a slab, in VASP, 4 runs (82 atoms): 347 to 945 s each on 32 vCPUs (AMD EPYC).", "r²SCAN+rVV10 single point of a slab, in VASP, 2 runs (82 atoms): 1,084 to 1,943 s each on 32 vCPUs (AMD EPYC).", "RPBE single point of a slab, in VASP, 2 runs (82 atoms): 437 to 615 s each on 32 vCPUs (Intel Xeon)."]}